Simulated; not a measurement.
{"material": "C2/m Lu₂Si₂O₇(110) on Fm-3m MgSe(100)", "family": "junctions of semiconductors and insulators", "design": {"substrate": "MgSe", "film": "Lu2Si2O7", "fit": 1}, "method": "One abrupt interface between two stoichiometric slabs in vacuum, at 0 K, with the film strained to the substrate. Indices are on the axes of each space group's standard setting. Each crystal was relaxed beforehand in r²SCAN+rVV10 in VASP. The learned potential PET-MAD ranked its faces and endings, and with D3 chose the arrangement, and but for magnetic metals and some other magnets set the film's thinning and inner displacements and each slab's far face, which DFT holds as they are. r²SCAN+rVV10 in our DFT code (PAW, 480 eV, dipole correction) relaxed up to 6 Å on each side of the interface, and the same atoms of each slab alone, for up to three pairs of endings. The values are those of the pair with the highest work of separation less the cost of its two cuts, which is the potential's less what the bare slabs gain in DFT. Band edges are those of the unstrained bulk crystals in HSE06, plus any spin–orbit shift from r²SCAN in VASP, lined up by the atoms' potentials in each slab's middle, and followed to the interface along any field there.", "check_against_measurements": {"summary": "The valence offsets were compared with published measurements on 103 pairs, whatever face was measured, and the conduction offsets on 40, many of them derived from measured gaps. They were 0.91 and 0.93 eV off (root mean square). Half of the valence offsets were within 0.38 eV, but 19 missed by over 1 eV, and the worst by 3.9 eV. Sorted afterwards, those with a face that is said to be made neutral by a partly filled plane, or with a warning of a field, did no better than predicting no change, and those with a gap of over 6 eV were about 1.2 eV off. The work and the dipole are unchecked. About a fifth of the library was added after this comparison: most of its magnets, ordered alloys and semimetals, every crystal of over 24 atoms, and those with Pr, Nd or a noble gas.", "properties": {"valence offset": {"bar": "missed, with a mean error in a change of 0.92 eV, against a bar of 0.35 and 1.76 for predicting no change", "least_change_taken_as_resolved": "0.95 eV"}, "conduction offset": {"bar": "missed, with a mean error in a change of 0.70 eV, against a bar of 0.35 and 1.42 for predicting no change", "least_change_taken_as_resolved": "0.95 eV"}}}, "known_limit": "Where our DFT code holds a lanthanide's 4f shell in the core, it uses pslibrary's PAW files with an added f projector. That projector was set by agreement with VASP, so a repeat in VASP isn't wholly independent. Our DFT code often warns that a k-mesh, which is shifted off Γ, lacks the crystal's symmetry. For 107 bulk crystals with that warning, the HSE06 gaps were within 0.1 eV of VASP's. Its effect on the slabs is untested.", "warnings": ["The 4f electrons of Lu are held in the core, as for a trivalent atom, by pslibrary's PAW files with an added f projector that was set by agreement with VASP.", "Nothing tests how far the two crystals would react in time, or whether this interface could be grown. Other faces, endings or oxygen contents can give very different values."], "substrate": {"formula": "MgSe", "space_group": "Fm-3m", "lattice_lengths_A": [5.451, 5.451, 5.451], "face": "(100)", "cells_in_the_ending": 1, "outer_planes_before_relaxing": "MgSe, MgSe at 2.7 Å", "on_the_relaxed_bare_face": "each element's outermost atom lies at a depth of 0.0 Å for Se and 0.2 Å for Mg", "hse06_gap_eV": 2.54, "r2scan_rvv10_gap_without_spin_orbit_coupling_eV": 2.47, "spin_orbit_coupling_included": true, "bare_ionisation_energy_eV": 5.5, "bare_electron_affinity_eV": 2.97}, "film": {"formula": "Lu2Si2O7", "space_group": "C2/m", "lattice_lengths_A": [6.701, 8.735, 4.699], "face": "(110)", "cells_in_the_ending": 1, "outer_planes_before_relaxing": "O₂, Lu at 0.4 Å, Si at 0.9 Å, O at 1.6 Å", "on_the_relaxed_bare_face": "each element's outermost atom lies at a depth of 0.0 Å for O, 0.6 Å for Lu and 0.9 Å for Si", "note": "The lattice lengths are the unstrained crystal's, and the bare levels the strained film's.", "hse06_gap_eV": 6.72, "r2scan_rvv10_gap_without_spin_orbit_coupling_eV": 5.47, "spin_orbit_coupling_included": true, "bare_ionisation_energy_eV": 8.28, "bare_electron_affinity_eV": 1.56}, "fit": "4 cells of Lu₂Si₂O₇(110) on 7 of MgSe(100), with [1-10] along [001], in 104.0 Å² and 274 atoms; the film is strained by +2.6% and −1.2% in the plane and −1.1% along its normal", "values": {"valence_offset_eV": -3.05, "conduction_offset_eV": 1.14, "work_of_separation_J_per_m2": 0.95, "shortest_distance_across_A": 2.0, "interface_dipole_eV": -0.27, "alignment": "straddling (type I), with the lower conduction edge in MgSe and the higher valence edge in MgSe"}, "standard_errors": {}, "definitions": {"valence_offset_eV": "The film's valence edge less the substrate's.", "conduction_offset_eV": "The film's conduction edge less the substrate's.", "work_of_separation_J_per_m2": "The energy to part the interface into two relaxed slabs, with the film still strained.", "shortest_distance_across_A": "The shortest distance between an atom of the substrate and one of the film.", "interface_dipole_eV": "How far joining raises the film's levels against the substrate's, from where a common vacuum level puts them."}, "search": ["the learned potential PET-MAD, with D3's dispersion, relaxed 32 placings, and has a work of separation of 0.95 J/m² for this one", "MgSe ends, before relaxing and in one cell of its face, in MgSe, MgSe at 2.7 Å", "Lu₂Si₂O₇ ends, before relaxing and in one cell of its face, in O₂, Lu at 0.4 Å, Si at 0.9 Å, O at 1.6 Å"], "other_endings": [], "bonding": "shortest distance across 2.00 Å (O–Mg, the film's atom first); contacts within 1.17 times their covalent radii and 0.7 Å of both atoms' shortest: O–Mg 6.7 per nm² at 2.00–2.17 Å, Lu–Se 6.7 per nm² at 2.91–3.19 Å", "structure": {"cell_A": [[3.854, 3.854, 0.0], [-15.418, 11.563, 0.0], [0.0, 0.0, 51.84]], "symbols": "Mg Se Mg Se Mg Se Mg Se Mg Se Mg Se Mg Se Mg Se Mg Se Mg Se Mg Se Mg Se Mg Se Mg Se Mg Se Mg Se Mg Se Mg Se Mg Se Mg Se Mg Se Mg Se Mg Se Mg Se Mg Se Mg Se Mg Se Mg Se Mg Se Mg Se Mg Se Mg Se Mg Se Mg Se Mg Se Mg Se Mg Se Mg Se Mg Se Mg Se Mg Se Mg Se Mg Se Mg Se Mg Se Mg Se Mg Se Mg Se Mg Se O O Lu Si O O O Si Lu O O O O Lu Si O O O Si Lu O O O O Lu Si O O O Si Lu O O O O Lu Si O O O Si Lu O O O O Lu Si O O O Si Lu O O O O Lu Si O O O Si Lu O O O O Lu Si O O O Si Lu O O O O Lu Si O O O Si Lu O O O O Lu Si O O O Si Lu O O O O Lu Si O O O Si Lu O O O O Lu Si O O O Si Lu O O O O Lu Si O O O Si Lu O O O O Lu Si O O O Si Lu O O O O Lu Si O O O Si Lu O O O O Lu Si O O O Si Lu O O O O Lu Si O O O Si Lu O O", "substrate_atoms": 98, "positions_from_the_learned_potential_A": [[-15.41, 11.56, 6.98], [-9.63, 13.48, 6.77], [-9.64, 13.49, 9.5], [-11.56, 15.42, 9.61], [-11.56, 15.42, 12.3], [-9.64, 13.49, 12.3], [-9.64, 13.49, 15.02], [-11.56, 15.42, 15.02], [-11.56, 15.42, 17.75], [-9.64, 13.49, 17.75], [-9.75, 13.38, 20.44], [-11.57, 15.4, 20.42], [-12.21, 11.45, 23.19], [-10.01, 13.27, 23.11], [-7.7, 11.56, 6.98], [-5.78, 9.63, 6.77], [-5.78, 9.64, 9.5], [-7.71, 11.56, 9.61], [-7.71, 11.56, 12.3], [-5.78, 9.64, 12.3], [-5.78, 9.64, 15.02], [-7.71, 11.56, 15.02], [-7.71, 11.56, 17.75], [-5.78, 9.64, 17.75], [-5.69, 9.74, 20.49], [-7.75, 11.55, 20.54], [-6.98, 7.69, 23.11], [-5.53, 9.88, 23.11], [-11.56, 11.56, 6.98], [-9.63, 9.63, 6.77], [-9.64, 9.64, 9.5], [-11.56, 11.56, 9.61], [-11.56, 11.56, 12.3], [-9.64, 9.64, 12.3], [-9.64, 9.64, 15.02], [-11.56, 11.56, 15.02], [-11.56, 11.56, 17.75], [-9.64, 9.64, 17.75], [-9.68, 9.62, 20.6], [-11.68, 11.46, 20.52], [-7.83, 11.57, 23.29], [-9.83, 9.61, 23.58], [-3.85, 7.71, 6.98], [-1.92, 5.77, 6.77], [-1.93, 5.78, 9.5], [-3.86, 7.71, 9.61], [-3.85, 7.71, 12.3], [-1.93, 5.78, 12.3], [-1.93, 5.78, 15.02], [-3.85, 7.71, 15.02], [-3.85, 7.71, 17.75], [-1.93, 5.78, 17.75], [-1.87, 5.88, 20.47], [-3.82, 7.74, 20.45], [-3.49, 3.88, 23.12], [-1.78, 5.99, 23.18], [-7.7, 7.71, 6.98], [-5.78, 5.77, 6.77], [-5.78, 5.78, 9.5], [-7.71, 7.71, 9.61], [-7.71, 7.71, 12.3], [-5.78, 5.78, 12.3], [-5.78, 5.78, 15.02], [-7.71, 7.71, 15.02], [-7.71, 7.71, 17.75], [-5.78, 5.78, 17.75], [-5.7, 5.74, 20.42], [-7.61, 7.8, 20.51], [-3.77, 7.81, 23.21], [-5.48, 5.64, 23.13], [0.01, 3.85, 6.98], [-13.48, 13.48, 6.77], [1.93, 1.93, 9.5], [-0.0, 3.85, 9.61], [0.0, 3.85, 12.3], [-13.49, 13.49, 12.3], [-13.49, 13.49, 15.02], [0.0, 3.85, 15.02], [0.0, 3.85, 17.75], [-13.49, 13.49, 17.75], [1.86, 1.98, 20.48], [-0.07, 3.85, 20.45], [3.82, 3.82, 23.11], [1.72, 2.07, 23.18], [-3.85, 3.85, 6.98], [-1.92, 1.92, 6.77], [-1.93, 1.93, 9.5], [-3.86, 3.85, 9.61], [-3.85, 3.85, 12.3], [-1.93, 1.93, 12.3], [-1.93, 1.93, 15.02], [-3.85, 3.85, 15.02], [-3.85, 3.85, 17.75], [-1.93, 1.93, 17.75], [-1.95, 1.86, 20.42], [-3.74, 3.88, 20.42], [-0.26, 3.84, 23.2], [-1.98, 1.76, 23.14], [-10.77, 8.51, 44.83], [-10.87, 12.47, 45.07], [-8.93, 12.02, 44.43], [-9.31, 8.69, 44.16], [-9.22, 10.18, 43.41], [-9.15, 7.58, 42.93], [-9.09, 12.81, 42.49], [-12.55, 10.38, 41.8], [-9.27, 10.83, 41.33], [-7.09, 10.99, 41.02], [-11.27, 10.19, 40.81], [-8.96, 9.15, 39.8], [-9.24, 12.38, 39.72], [-10.96, 8.55, 39.32], [-7.62, 9.06, 38.87], [-7.38, 10.49, 38.14], [-10.74, 11.79, 37.72], [-11.21, 9.24, 37.29], [-10.97, 10.68, 36.55], [-7.63, 11.19, 36.11], [-9.35, 7.36, 35.7], [-9.62, 10.59, 35.63], [-7.33, 9.49, 34.61], [-11.46, 8.86, 34.54], [-9.33, 8.89, 34.13], [-8.88, 13.25, 33.69], [-12.49, 10.83, 32.95], [-9.11, 12.13, 32.53], [-9.57, 9.58, 32.1], [-9.34, 11.02, 31.37], [-9.85, 7.67, 30.92], [-10.61, 11.55, 30.52], [-7.99, 10.93, 30.44], [-12.43, 9.93, 29.47], [-9.83, 9.16, 29.33], [-7.66, 9.2, 28.97], [-11.11, 9.77, 28.54], [-10.77, 11.15, 27.74], [-7.73, 12.44, 27.54], [-8.34, 9.9, 27.03], [-7.59, 11.24, 26.46], [-10.52, 11.88, 25.72], [-8.42, 11.74, 25.19], [-6.12, 10.81, 26.14], [-4.02, 8.51, 44.83], [-7.98, 8.62, 45.07], [-6.04, 8.16, 44.43], [-6.42, 4.84, 44.16], [-6.33, 6.33, 43.41], [-2.41, 7.58, 42.93], [-6.2, 8.95, 42.49], [-5.8, 10.38, 41.8], [-6.38, 6.98, 41.33], [-4.2, 7.13, 41.02], [-8.38, 6.34, 40.81], [-6.07, 5.3, 39.8], [-6.34, 8.52, 39.72], [-4.21, 8.55, 39.32], [-4.73, 5.2, 38.87], [-4.49, 6.64, 38.14], [-7.85, 7.94, 37.72], [-4.46, 9.24, 37.29], [-8.08, 6.82, 36.55], [-4.74, 7.33, 36.11], [-2.61, 7.36, 35.7], [-6.73, 6.73, 35.63], [-4.44, 5.64, 34.61], [-4.71, 8.86, 34.54], [-6.44, 5.03, 34.13], [-5.99, 9.4, 33.69], [-5.75, 10.83, 32.95], [-6.22, 8.28, 32.53], [-6.68, 5.73, 32.1], [-6.44, 7.16, 31.37], [-3.1, 7.67, 30.92], [-7.72, 7.7, 30.52], [-5.1, 7.07, 30.44], [-5.69, 9.93, 29.41], [-3.13, 9.07, 29.21], [-4.83, 5.38, 28.85], [-4.41, 9.7, 28.42], [-7.8, 7.26, 27.77], [-4.97, 8.54, 27.4], [-5.06, 6.0, 26.74], [-5.04, 7.53, 26.1], [-8.36, 8.14, 25.86], [-6.42, 7.7, 25.23], [-3.68, 7.77, 25.25], [-1.13, 4.66, 44.83], [-5.09, 4.76, 45.07], [-3.15, 4.31, 44.43], [0.32, 4.84, 44.16], [0.42, 6.33, 43.41], [0.49, 3.73, 42.93], [-3.31, 5.1, 42.49], [-2.91, 6.53, 41.8], [-3.49, 3.12, 41.33], [-1.31, 3.28, 41.02], [-1.63, 6.34, 40.81], [0.67, 5.3, 39.8], [-3.45, 4.67, 39.72], [-1.32, 4.69, 39.32], [2.02, 5.2, 38.87], [-1.6, 2.79, 38.14], [-4.96, 4.08, 37.72], [-1.57, 5.39, 37.29], [-1.33, 6.82, 36.55], [-1.85, 3.48, 36.11], [0.28, 3.51, 35.7], [0.01, 6.73, 35.63], [-1.55, 1.78, 34.61], [-1.82, 5.01, 34.54], [0.31, 5.03, 34.13], [-3.09, 5.54, 33.69], [-2.86, 6.98, 32.95], [-3.32, 4.42, 32.53], [0.06, 5.73, 32.1], [-3.55, 3.31, 31.37], [-0.21, 3.82, 30.92], [-4.83, 3.85, 30.52], [-2.21, 3.22, 30.44], [-2.83, 6.02, 29.37], [-0.23, 5.25, 29.19], [-1.91, 1.54, 28.86], [-1.53, 5.84, 28.4], [-1.19, 7.26, 27.67], [-1.98, 4.75, 27.26], [-1.95, 2.16, 26.72], [-1.88, 3.66, 26.03], [-5.36, 4.14, 25.66], [-3.25, 3.86, 25.16], [-0.43, 3.86, 25.29], [-13.66, 12.37, 44.83], [1.65, 4.76, 45.07], [-0.26, 0.45, 44.43], [-12.2, 12.54, 44.16], [-12.11, 14.04, 43.41], [-12.04, 11.44, 42.93], [-0.41, 1.24, 42.49], [-0.02, 2.68, 41.8], [-12.17, 14.69, 41.33], [-13.84, 10.99, 41.02], [1.26, 2.48, 40.81], [-11.86, 13.01, 39.8], [-0.56, 0.81, 39.72], [-13.85, 12.4, 39.32], [-10.51, 12.91, 38.87], [-10.27, 14.35, 38.14], [1.79, 4.08, 37.72], [1.32, 1.53, 37.29], [1.56, 2.97, 36.55], [-14.37, 11.19, 36.11], [-12.24, 11.21, 35.7], [-12.52, 14.44, 35.63], [-10.22, 13.35, 34.61], [1.07, 1.15, 34.54], [-12.22, 12.74, 34.13], [-0.2, 1.69, 33.69], [0.03, 3.13, 32.95], [-0.43, 0.57, 32.53], [-12.46, 13.44, 32.1], [3.19, 3.31, 31.37], [-12.74, 11.53, 30.92], [1.92, 3.85, 30.52], [-10.88, 14.78, 30.44], [0.11, 2.19, 29.28], [-12.71, 12.99, 29.25], [-10.55, 13.1, 28.91], [1.47, 2.02, 28.39], [1.87, 3.45, 27.69], [-14.23, 12.53, 27.19], [-10.36, 13.76, 26.79], [-14.07, 11.37, 26.04], [1.76, 4.13, 25.65], [-11.56, 15.38, 25.13], [-12.61, 11.52, 25.29]], "relaxed_positions_A": [[-15.41, 11.56, 6.98], [-9.63, 13.48, 6.77], [-9.64, 13.49, 9.5], [-11.56, 15.42, 9.61], [-11.56, 15.42, 12.3], [-9.64, 13.49, 12.3], [-9.64, 13.49, 15.02], [-11.56, 15.42, 15.02], [-11.56, 15.42, 17.75], [-9.64, 13.49, 17.75], [-9.76, 13.38, 20.45], [-11.58, 15.4, 20.43], [-12.22, 11.43, 23.21], [-10.04, 13.28, 23.12], [-7.7, 11.56, 6.98], [-5.78, 9.63, 6.77], [-5.78, 9.64, 9.5], [-7.71, 11.56, 9.61], [-7.71, 11.56, 12.3], [-5.78, 9.64, 12.3], [-5.78, 9.64, 15.02], [-7.71, 11.56, 15.02], [-7.71, 11.56, 17.75], [-5.78, 9.64, 17.75], [-5.68, 9.74, 20.49], [-7.76, 11.55, 20.55], [-6.95, 7.68, 23.13], [-5.5, 9.88, 23.12], [-11.56, 11.56, 6.98], [-9.63, 9.63, 6.77], [-9.64, 9.64, 9.5], [-11.56, 11.56, 9.61], [-11.56, 11.56, 12.3], [-9.64, 9.64, 12.3], [-9.64, 9.64, 15.02], [-11.56, 11.56, 15.02], [-11.56, 11.56, 17.75], [-9.64, 9.64, 17.75], [-9.68, 9.61, 20.63], [-11.69, 11.45, 20.53], [-7.85, 11.57, 23.3], [-9.86, 9.61, 23.63], [-3.85, 7.71, 6.98], [-1.92, 5.77, 6.77], [-1.93, 5.78, 9.5], [-3.86, 7.71, 9.61], [-3.85, 7.71, 12.3], [-1.93, 5.78, 12.3], [-1.93, 5.78, 15.02], [-3.85, 7.71, 15.02], [-3.85, 7.71, 17.75], [-1.93, 5.78, 17.75], [-1.86, 5.88, 20.49], [-3.81, 7.74, 20.46], [-3.48, 3.88, 23.13], [-1.77, 5.99, 23.21], [-7.7, 7.71, 6.98], [-5.78, 5.77, 6.77], [-5.78, 5.78, 9.5], [-7.71, 7.71, 9.61], [-7.71, 7.71, 12.3], [-5.78, 5.78, 12.3], [-5.78, 5.78, 15.02], [-7.71, 7.71, 15.02], [-7.71, 7.71, 17.75], [-5.78, 5.78, 17.75], [-5.69, 5.74, 20.43], [-7.6, 7.81, 20.52], [-3.75, 7.81, 23.23], [-5.46, 5.63, 23.15], [0.01, 3.85, 6.98], [-13.48, 13.48, 6.77], [1.93, 1.93, 9.5], [-0.0, 3.85, 9.61], [0.0, 3.85, 12.3], [-13.49, 13.49, 12.3], [-13.49, 13.49, 15.02], [0.0, 3.85, 15.02], [0.0, 3.85, 17.75], [-13.49, 13.49, 17.75], [1.87, 1.97, 20.5], [-0.07, 3.85, 20.46], [3.81, 3.82, 23.13], [1.72, 2.08, 23.21], [-3.85, 3.85, 6.98], [-1.92, 1.92, 6.77], [-1.93, 1.93, 9.5], [-3.86, 3.85, 9.61], [-3.85, 3.85, 12.3], [-1.93, 1.93, 12.3], [-1.93, 1.93, 15.02], [-3.85, 3.85, 15.02], [-3.85, 3.85, 17.75], [-1.93, 1.93, 17.75], [-1.95, 1.85, 20.43], [-3.74, 3.88, 20.43], [-0.27, 3.83, 23.21], [-1.98, 1.76, 23.16], [-10.75, 8.51, 44.77], [-10.86, 12.47, 45.02], [-8.92, 12.02, 44.37], [-9.3, 8.69, 44.11], [-9.2, 10.18, 43.35], [-9.14, 7.59, 42.87], [-9.07, 12.81, 42.44], [-12.53, 10.39, 41.74], [-9.26, 10.83, 41.28], [-7.08, 10.99, 40.96], [-11.25, 10.2, 40.75], [-8.95, 9.16, 39.74], [-9.22, 12.38, 39.67], [-10.95, 8.55, 39.26], [-7.6, 9.06, 38.82], [-7.37, 10.5, 38.08], [-10.73, 11.8, 37.66], [-11.19, 9.24, 37.23], [-10.95, 10.68, 36.5], [-7.62, 11.19, 36.05], [-9.34, 7.36, 35.65], [-9.61, 10.59, 35.57], [-7.32, 9.49, 34.56], [-11.44, 8.86, 34.48], [-9.31, 8.89, 34.08], [-8.86, 13.25, 33.63], [-12.48, 10.84, 32.9], [-9.09, 12.14, 32.47], [-9.56, 9.58, 32.05], [-9.32, 11.02, 31.31], [-9.84, 7.68, 30.87], [-10.6, 11.56, 30.46], [-7.98, 10.93, 30.39], [-12.44, 9.94, 29.45], [-9.82, 9.16, 29.31], [-7.66, 9.2, 28.96], [-11.1, 9.77, 28.53], [-10.76, 11.17, 27.74], [-7.73, 12.45, 27.51], [-8.31, 9.9, 27.04], [-7.59, 11.25, 26.44], [-10.53, 11.87, 25.74], [-8.46, 11.73, 25.19], [-6.12, 10.83, 26.1], [-4.01, 8.51, 44.77], [-7.97, 8.62, 45.02], [-6.03, 8.16, 44.37], [-6.41, 4.84, 44.11], [-6.31, 6.33, 43.35], [-2.39, 7.59, 42.87], [-6.18, 8.95, 42.44], [-5.79, 10.39, 41.74], [-6.37, 6.98, 41.28], [-4.19, 7.14, 40.96], [-8.36, 6.34, 40.75], [-6.06, 5.3, 39.74], [-6.33, 8.52, 39.67], [-4.2, 8.55, 39.26], [-4.71, 5.21, 38.82], [-4.48, 6.64, 38.08], [-7.83, 7.94, 37.66], [-4.45, 9.24, 37.23], [-8.06, 6.83, 36.5], [-4.72, 7.34, 36.05], [-2.59, 7.36, 35.65], [-6.72, 6.74, 35.57], [-4.43, 5.64, 34.56], [-4.7, 8.86, 34.48], [-6.42, 5.04, 34.08], [-5.97, 9.4, 33.63], [-5.73, 10.84, 32.9], [-6.2, 8.28, 32.47], [-6.67, 5.73, 32.05], [-6.43, 7.17, 31.31], [-3.09, 7.68, 30.87], [-7.7, 7.7, 30.46], [-5.09, 7.08, 30.39], [-5.7, 9.93, 29.41], [-3.12, 9.07, 29.19], [-4.82, 5.38, 28.84], [-4.41, 9.7, 28.42], [-7.82, 7.27, 27.76], [-4.99, 8.55, 27.4], [-5.06, 6.0, 26.74], [-5.04, 7.53, 26.11], [-8.36, 8.14, 25.88], [-6.42, 7.71, 25.23], [-3.66, 7.78, 25.28], [-1.11, 4.66, 44.77], [-5.08, 4.76, 45.02], [-3.14, 4.31, 44.37], [0.34, 4.84, 44.11], [0.43, 6.33, 43.35], [0.5, 3.73, 42.87], [-3.29, 5.1, 42.44], [-2.9, 6.53, 41.74], [-3.48, 3.12, 41.28], [-1.3, 3.28, 40.96], [-1.62, 6.34, 40.75], [0.69, 5.3, 39.74], [-3.44, 4.67, 39.67], [-1.31, 4.7, 39.26], [2.03, 5.21, 38.82], [-1.59, 2.79, 38.08], [-4.94, 4.09, 37.66], [-1.56, 5.39, 37.23], [-1.32, 6.83, 36.5], [-1.83, 3.48, 36.05], [0.3, 3.51, 35.65], [0.03, 6.74, 35.57], [-1.53, 1.79, 34.56], [-1.81, 5.01, 34.48], [0.32, 5.04, 34.08], [-3.08, 5.55, 33.63], [-2.84, 6.98, 32.9], [-3.31, 4.43, 32.47], [0.08, 5.73, 32.05], [-3.54, 3.31, 31.31], [-0.2, 3.82, 30.87], [-4.81, 3.85, 30.46], [-2.19, 3.22, 30.39], [-2.83, 6.03, 29.36], [-0.21, 5.26, 29.18], [-1.91, 1.54, 28.84], [-1.53, 5.84, 28.4], [-1.2, 7.27, 27.66], [-1.99, 4.74, 27.28], [-1.96, 2.15, 26.73], [-1.89, 3.66, 26.05], [-5.36, 4.14, 25.67], [-3.27, 3.86, 25.18], [-0.43, 3.86, 25.31], [-13.64, 12.37, 44.77], [1.67, 4.76, 45.02], [-0.25, 0.46, 44.37], [-12.19, 12.55, 44.11], [-12.1, 14.04, 43.35], [-12.03, 11.44, 42.87], [-0.4, 1.25, 42.44], [-0.01, 2.68, 41.74], [-12.15, 14.69, 41.28], [-13.82, 10.99, 40.96], [1.27, 2.49, 40.75], [-11.84, 13.01, 39.74], [-0.55, 0.81, 39.67], [-13.84, 12.4, 39.26], [-10.5, 12.91, 38.82], [-10.26, 14.35, 38.08], [1.8, 4.09, 37.66], [1.33, 1.54, 37.23], [1.57, 2.97, 36.5], [-14.36, 11.19, 36.05], [-12.23, 11.22, 35.65], [-12.5, 14.44, 35.57], [-10.21, 13.35, 34.56], [1.09, 1.15, 34.48], [-12.2, 12.74, 34.08], [-0.19, 1.69, 33.63], [0.05, 3.13, 32.9], [-0.42, 0.57, 32.47], [-12.45, 13.44, 32.05], [3.21, 3.31, 31.31], [-12.73, 11.53, 30.87], [1.93, 3.85, 30.46], [-10.87, 14.78, 30.39], [0.1, 2.2, 29.28], [-12.69, 13.0, 29.23], [-10.54, 13.1, 28.89], [1.47, 2.03, 28.39], [1.86, 3.46, 27.69], [-14.25, 12.52, 27.2], [-10.38, 13.75, 26.79], [-14.08, 11.37, 26.05], [1.75, 4.12, 25.66], [-11.58, 15.38, 25.15], [-12.62, 11.52, 25.32]], "largest_force_eV_per_A": 0.021}, "run_times": ["structure search with the learned potential PET-MAD and D3 (274 atoms): 823 s on 16 vCPUs (AMD EPYC).", "r²SCAN+rVV10 potentials and edges of a bulk crystal in our DFT code (2 atoms): 5 s on 16 vCPUs (AMD EPYC).", "HSE06 band edges of a bulk crystal in our DFT code (2 atoms): 6 s on 16 vCPUs (AMD EPYC).", "r²SCAN+rVV10 potentials and edges of a bulk crystal in our DFT code (11 atoms): 4 s on 16 vCPUs (AMD EPYC).", "HSE06 band edges of a bulk crystal in our DFT code (11 atoms): 17 s on 16 vCPUs (AMD EPYC).", "r²SCAN+rVV10 relaxation of a slab in our DFT code (274 atoms): 1,924 s on 60 vCPUs (AMD EPYC).", "r²SCAN+rVV10 single point of a slab in our DFT code (274 atoms): 549 s on 60 vCPUs (AMD EPYC).", "r²SCAN+rVV10 relaxation of a slab in our DFT code (98 atoms): 162 s on 16 vCPUs (AMD EPYC).", "r²SCAN+rVV10 single point of a slab in our DFT code (98 atoms): 82 s on 16 vCPUs (AMD EPYC).", "r²SCAN+rVV10 relaxation of a slab in our DFT code (176 atoms): 1,243 s on 16 vCPUs (AMD EPYC).", "r²SCAN+rVV10 single point of a slab in our DFT code (176 atoms): 290 s on 16 vCPUs (AMD EPYC)."]}